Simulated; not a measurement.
{"material": "R-3 CaPdF₆(01-12) on Pna2₁ ZnGeN₂(010)", "family": "junctions of semiconductors and insulators", "design": {"substrate": "ZnGeN2", "film": "CaPdF6", "fit": 1}, "method": "One abrupt interface between two stoichiometric slabs in vacuum, at 0 K, with the film strained to the substrate. Indices are on the axes of each space group's standard setting. Each crystal was relaxed beforehand in r²SCAN+rVV10 in VASP. The learned potential PET-MAD ranked its faces and endings, and with D3 chose the arrangement, and but for magnetic metals and some other magnets set the film's thinning and inner displacements and each slab's far face, which DFT holds as they are. r²SCAN+rVV10 in our DFT code (PAW, 480 eV, dipole correction) relaxed up to 6 Å on each side of the interface, and the same atoms of each slab alone, for up to three pairs of endings. The values are those of the pair with the highest work of separation less the cost of its two cuts, which is the potential's less what the bare slabs gain in DFT. Band edges are those of the unstrained bulk crystals in HSE06, plus any spin–orbit shift from r²SCAN in VASP, lined up by the atoms' potentials in each slab's middle, and followed to the interface along any field there.", "check_against_measurements": {"summary": "The valence offsets were compared with published measurements on 103 pairs, whatever face was measured, and the conduction offsets on 40, many of them derived from measured gaps. They were 0.91 and 0.93 eV off (root mean square). Half of the valence offsets were within 0.38 eV, but 19 missed by over 1 eV, and the worst by 3.9 eV. Sorted afterwards, those with a face that is said to be made neutral by a partly filled plane, or with a warning of a field, did no better than predicting no change, and those with a gap of over 6 eV were about 1.2 eV off. The work and the dipole are unchecked. About a fifth of the library was added after this comparison: most of its magnets, ordered alloys and semimetals, every crystal of over 24 atoms, and those with Pr, Nd or a noble gas.", "properties": {"valence offset": {"bar": "missed, with a mean error in a change of 0.92 eV, against a bar of 0.35 and 1.76 for predicting no change", "least_change_taken_as_resolved": "0.95 eV"}, "conduction offset": {"bar": "missed, with a mean error in a change of 0.70 eV, against a bar of 0.35 and 1.42 for predicting no change", "least_change_taken_as_resolved": "0.95 eV"}}}, "known_limit": "Our DFT code often warns that a k-mesh, which is shifted off Γ, lacks the crystal's symmetry. For 107 bulk crystals with that warning, the HSE06 gaps were within 0.1 eV of VASP's. Its effect on the slabs is untested.", "warnings": ["Nothing tests how far the two crystals would react in time, or whether this interface could be grown. Other faces, endings or oxygen contents can give very different values."], "caution": "Some of these results are doubtful; see the notes after them.", "substrate": {"formula": "ZnGeN2", "space_group": "Pna2_1", "lattice_lengths_A": [5.439, 6.42, 5.182], "face": "(010)", "cells_in_the_ending": 1, "outer_planes_before_relaxing": "ZnGeN₂, ZnGeN₂ at 1.7 Å", "on_the_relaxed_bare_face": "each element's outermost atom lies at a depth of 0.0 Å for N, 0.3 Å for Zn and 0.4 Å for Ge", "hse06_gap_eV": 3.26, "r2scan_rvv10_gap_without_spin_orbit_coupling_eV": 2.27, "spin_orbit_coupling_included": true, "bare_ionisation_energy_eV": 6.92, "bare_electron_affinity_eV": 3.66}, "film": {"formula": "CaPdF6", "space_group": "R-3", "lattice_lengths_A": [5.058, 5.058, 14.7], "face": "(01-12)", "cells_in_the_ending": 1, "outer_planes_before_relaxing": "F, F₂ at 1.0 Å, CaPd at 1.7 Å, F₂ at 2.3 Å", "on_the_relaxed_bare_face": "each element's outermost atom lies at a depth of 0.0 Å for F, 1.6 Å for Pd and 1.7 Å for Ca", "note": "The lattice lengths are the unstrained crystal's, and the bare levels the strained film's.", "hse06_gap_eV": 4.43, "r2scan_rvv10_gap_without_spin_orbit_coupling_eV": 2.65, "spin_orbit_coupling_included": true, "bare_ionisation_energy_eV": 10.43, "bare_electron_affinity_eV": 6.0}, "fit": "1 cell of CaPdF₆(01-12) on 1 of ZnGeN₂(010), with [2-1-10] along [001], in 28.2 Å² and 88 atoms; the film is strained by +2.5% and −4.7% in the plane and +0.5% along its normal", "values": {"valence_offset_eV": -2.13, "conduction_offset_eV": -0.96, "work_of_separation_J_per_m2": 1.03, "shortest_distance_across_A": 1.78, "interface_dipole_eV": 1.38, "alignment": "staggered (type II), with the lower conduction edge in CaPdF₆ and the higher valence edge in ZnGeN₂"}, "standard_errors": {"work_of_separation_J_per_m2": 0.03, "valence_offset_eV": 0.2, "conduction_offset_eV": 0.2, "interface_dipole_eV": 0.22, "shortest_distance_across_A": 0.1}, "definitions": {"valence_offset_eV": "The film's valence edge less the substrate's.", "conduction_offset_eV": "The film's conduction edge less the substrate's.", "work_of_separation_J_per_m2": "The energy to part the interface into two relaxed slabs, with the film still strained.", "shortest_distance_across_A": "The shortest distance between an atom of the substrate and one of the film.", "interface_dipole_eV": "How far joining raises the film's levels against the substrate's, from where a common vacuum level puts them.", "standard_errors": "Rough allowances for tied endings, a field in a slab, charge in r²SCAN's bands or a semimetal's gap on the k-mesh. They aren't statistical, and leave out the method's own error."}, "search": ["the learned potential PET-MAD, with D3's dispersion, relaxed 64 placings of 2 pairs of endings, and has a work of separation of 1.19 J/m² for this one", "ZnGeN₂ ends, before relaxing and in one cell of its face, in ZnGeN₂, ZnGeN₂ at 1.7 Å", "CaPdF₆ ends, before relaxing and in one cell of its face, in F, F₂ at 1.0 Å, CaPd at 1.7 Å, F₂ at 2.3 Å"], "other_endings": ["in the same DFT with ZnGeN₂ ending in another arrangement of the same planes, which ranks 0.01 J/m² behind: valence offset −2.53 eV, conduction offset −1.36 eV, dipole +0.94 eV and work of separation 0.97 J/m², with a bare ionisation energy of 6.96 eV for ZnGeN₂ and F–Ge nearest across (its joined cell's furthest atom, of F, moved 0.79 Å; less sure, for a field in a slab and next to no gap in the joined cell)", "another pair of endings ties with the first, in this ranking or in the potential's alone, so its values could have come first"], "bonding": "shortest distance across 1.78 Å (F–Ge, the film's atom first); contacts within 1.17 times their covalent radii and 0.7 Å of both atoms' shortest: F–Ge 3.5 per nm² at 1.78 Å, F–Zn 3.5 per nm² at 2.04 Å", "structure": {"cell_A": [[5.182, 0.0, 0.0], [0.0, 5.439, 0.0], [0.0, 0.0, 51.2]], "symbols": "N Zn Ge N N Ge Zn N N Zn Ge N N Ge Zn N N Zn Ge N N Ge Zn N N Zn Ge N N Ge Zn N N Zn Ge N N Ge Zn N N Zn Ge N N Ge Zn N F F F Ca Pd F F F F F F Ca Pd F F F F F F Ca Pd F F F F F F Ca Pd F F F F F F Ca Pd F F F", "substrate_atoms": 48, "positions_from_the_learned_potential_A": [[0.71, 3.04, 6.71], [5.07, 4.74, 7.03], [2.37, 3.3, 7.12], [3.16, 4.91, 6.96], [3.17, 2.18, 8.33], [2.58, 0.43, 8.44], [5.18, 2.22, 8.39], [0.72, 0.35, 8.54], [3.31, 5.09, 9.96], [2.59, 3.19, 10.09], [5.18, 5.02, 10.07], [0.55, 3.24, 10.15], [0.56, 0.53, 11.56], [5.18, 2.3, 11.66], [2.6, 0.45, 11.67], [3.32, 2.36, 11.76], [0.73, 3.08, 13.17], [0.0, 4.99, 13.26], [2.59, 3.14, 13.27], [3.15, 4.91, 13.37], [3.15, 2.19, 14.77], [2.59, 0.42, 14.87], [0.0, 2.27, 14.88], [0.73, 0.36, 14.97], [3.32, 5.08, 16.38], [2.6, 3.17, 16.47], [5.18, 5.02, 16.48], [0.56, 3.25, 16.58], [0.56, 0.53, 17.98], [5.18, 2.3, 18.08], [2.6, 0.45, 18.09], [3.32, 2.36, 18.18], [0.73, 3.08, 19.59], [5.18, 4.98, 19.7], [2.59, 3.14, 19.7], [3.15, 4.91, 19.78], [3.16, 2.18, 21.18], [2.59, 0.42, 21.32], [5.18, 2.25, 21.29], [0.73, 0.35, 21.36], [3.32, 5.07, 22.83], [2.59, 3.19, 22.93], [0.01, 5.01, 22.92], [0.59, 3.25, 22.93], [0.61, 0.5, 24.36], [5.14, 2.19, 24.33], [2.53, 0.52, 24.59], [3.36, 2.24, 24.41], [2.81, 1.86, 44.49], [0.33, 2.38, 43.56], [1.19, 5.27, 43.55], [4.52, 4.18, 42.78], [1.9, 1.5, 42.89], [2.58, 3.16, 42.22], [3.45, 0.61, 42.23], [0.99, 1.13, 41.2], [0.04, 3.89, 40.7], [2.75, 4.44, 39.72], [3.63, 1.91, 39.68], [1.72, 0.86, 39.05], [4.31, 3.58, 39.05], [5.0, 5.24, 38.42], [0.7, 2.73, 38.37], [3.45, 3.28, 37.36], [2.58, 0.59, 36.95], [0.15, 1.13, 35.94], [1.03, 4.06, 35.89], [4.31, 3.0, 35.26], [1.72, 0.28, 35.26], [2.41, 1.94, 34.63], [3.29, 4.87, 34.59], [0.86, 5.42, 33.58], [5.17, 2.73, 33.17], [2.74, 3.27, 32.15], [3.62, 0.76, 32.11], [1.74, 5.13, 31.46], [4.29, 2.42, 31.49], [5.01, 4.08, 30.81], [0.58, 1.45, 30.71], [3.29, 2.11, 29.9], [2.6, 4.84, 29.19], [0.26, 4.77, 27.76], [1.0, 2.22, 28.26], [4.13, 0.94, 28.25], [1.86, 3.77, 27.49], [2.78, 5.3, 26.51], [3.44, 2.73, 27.15], [0.76, 2.98, 25.73]], "relaxed_positions_A": [[0.71, 3.04, 6.71], [5.07, 4.74, 7.03], [2.37, 3.3, 7.12], [3.16, 4.91, 6.96], [3.17, 2.18, 8.33], [2.58, 0.43, 8.44], [5.18, 2.22, 8.39], [0.72, 0.35, 8.54], [3.31, 5.09, 9.96], [2.59, 3.19, 10.09], [5.18, 5.02, 10.07], [0.55, 3.24, 10.15], [0.56, 0.53, 11.56], [5.18, 2.3, 11.66], [2.6, 0.45, 11.67], [3.32, 2.36, 11.76], [0.73, 3.08, 13.17], [0.0, 4.99, 13.26], [2.59, 3.14, 13.27], [3.15, 4.91, 13.37], [3.15, 2.19, 14.77], [2.59, 0.42, 14.87], [0.0, 2.27, 14.88], [0.73, 0.36, 14.97], [3.32, 5.08, 16.38], [2.6, 3.17, 16.47], [5.18, 5.02, 16.48], [0.56, 3.25, 16.58], [0.56, 0.53, 17.98], [5.18, 2.3, 18.08], [2.6, 0.45, 18.09], [3.32, 2.36, 18.18], [0.73, 3.08, 19.59], [5.18, 4.98, 19.69], [2.59, 3.14, 19.69], [3.15, 4.91, 19.8], [3.15, 2.19, 21.18], [2.57, 0.41, 21.31], [5.18, 2.25, 21.27], [0.72, 0.35, 21.38], [3.31, 5.07, 22.84], [2.59, 3.17, 22.91], [0.01, 5.0, 22.92], [0.58, 3.24, 22.94], [0.58, 0.48, 24.38], [5.14, 2.18, 24.34], [2.51, 0.47, 24.6], [3.35, 2.18, 24.37], [2.9, 1.89, 44.51], [0.43, 2.41, 43.58], [1.29, 5.3, 43.57], [4.62, 4.22, 42.8], [1.99, 1.53, 42.91], [2.67, 3.19, 42.24], [3.55, 0.64, 42.25], [1.09, 1.16, 41.22], [0.13, 3.93, 40.72], [2.84, 4.47, 39.74], [3.72, 1.95, 39.7], [1.81, 0.9, 39.07], [4.41, 3.62, 39.07], [5.1, 5.28, 38.44], [0.8, 2.77, 38.39], [3.55, 3.31, 37.38], [2.67, 0.62, 36.97], [0.24, 1.17, 35.96], [1.12, 4.09, 35.91], [4.4, 3.03, 35.28], [1.82, 0.32, 35.28], [2.51, 1.98, 34.65], [3.39, 4.9, 34.61], [0.96, 5.45, 33.6], [5.26, 2.76, 33.19], [2.83, 3.3, 32.17], [3.71, 0.79, 32.13], [1.86, 5.15, 31.4], [4.39, 2.45, 31.52], [5.09, 4.12, 30.87], [0.73, 1.54, 30.81], [3.43, 2.16, 29.9], [2.68, 4.91, 29.26], [0.27, 4.72, 27.88], [1.02, 2.14, 28.26], [4.13, 0.94, 28.18], [1.86, 3.73, 27.5], [2.78, 5.28, 26.51], [3.43, 2.7, 27.07], [0.68, 2.98, 25.75]], "largest_force_eV_per_A": 0.073}, "notes_on_the_results": {"warnings": ["The joined cell has next to no gap in r²SCAN, so the offsets depend on how the states there are filled.", "The joined cell has rearranged, moving an atom of F in CaPdF₆ by 1.4 Å, and another search could end elsewhere."]}, "run_times": ["structure search with the learned potential PET-MAD and D3 (88 atoms): 178 s on 16 vCPUs (Intel Xeon).", "r²SCAN+rVV10 potentials and edges of a bulk crystal in our DFT code, 2 runs (8 to 16 atoms): 10 to 11 s each on 16 vCPUs (AMD EPYC, Intel Xeon).", "HSE06 band edges of a bulk crystal in our DFT code, 2 runs (8 to 16 atoms): 16 to 24 s each on 16 vCPUs (AMD EPYC).", "r²SCAN+rVV10 relaxation of a slab in our DFT code, 5 runs (40 to 88 atoms): 37 to 726 s each on 16 vCPUs (AMD EPYC).", "r²SCAN+rVV10 single point of a slab in our DFT code, 5 runs (40 to 88 atoms): 15 to 111 s each on 16 vCPUs (AMD EPYC, Intel Xeon)."]}